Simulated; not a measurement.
{"series": "added HX (3.3 per nm², or 1 for each (1×1) cell of the unreconstructed face (a tetragonal cell, with twice the cubic one's area)), on a rearranged form of hydroxylated tetragonal SrTiO₃(001), SrO-ended, with OH that bridge two Sr and lattice OH", "what_changes": "the halogen X", "about": "These values are gathered from the members' own records, and the series may have further members that aren't given here. A pair of members is compared in the methods that have both. The methods disagree on it if two put it in opposite orders, each by more than any stated margin, and it's otherwise too close to tell if one is within that margin. Signs are counted likewise. A percentage is null where the mean size is within the margin. Agreement between methods doesn't show that they're right.", "quantities": [{"quantity": "the mean energy of HX(g) → HX(surface, split or whole), in eV", "methods_and_checks": ["r²SCAN+rVV10, on the lowest structures that a search on learned potentials and DFT's relaxations found. A mean or a change counts from the starting surface. RPBE, rev-vdW-DF2 and HSE06 are single points on the r²SCAN+rVV10 structures and lattice, and of those only rev-vdW-DF2 has dispersion. The cell keeps the untreated lattice, so a modified layer can be strained. Energies have no zero-point, thermal or spin–orbit terms, and none is a barrier. These values haven't been checked against measurements. The starting surface is a rearranged form, which a search with nothing added found below the surface as it was first made."], "members": [{"member": "F", "note": "The added atoms lie on the surface, and break none of its back bonds. Still whole: 0 of the 4 HF. New bonds among the surface's own atoms: 4 Sr–O. Formed, and still on the surface: 4 H₂O (4 bonded to an atom of the surface).", "r²SCAN+rVV10": -1.78, "RPBE": -1.24, "rev-vdW-DF2": -1.59, "HSE06": -1.5}, {"member": "Cl", "note": "Back bonds broken in the cell: 4 (4 of them to the starting surface's bridging OH, NHₓ or F). Added atoms that lie beneath a neighbour, other than H on N, O or a halogen: 0. Still whole: 0 of the 4 HCl. New bonds among the surface's own atoms: 4 Sr–O. Formed, and still on the surface: 4 H₂O (4 bonded to an atom of the surface).", "r²SCAN+rVV10": -1.97, "RPBE": -1.34, "rev-vdW-DF2": -1.75, "HSE06": -1.7}], "agreement": {"margin": 0.03, "all methods": {"on_each_member's_sign": {"agree": 2, "disagree": 0}, "on_each_pair's_order": {"agree": 1, "disagree": 0}}, "RPBE against r²SCAN+rVV10": {"on_each_member's_sign": {"agree": 2, "disagree": 0}, "on_each_pair's_order": {"agree": 1, "disagree": 0}, "mean_difference": 0.585, "mean_absolute_difference_as_percent_of_the_mean_size": 31.2, "mean_absolute_difference_in_changes_between_members_as_percent_of_their_mean_size": 47.4}, "rev-vdW-DF2 against r²SCAN+rVV10": {"on_each_member's_sign": {"agree": 2, "disagree": 0}, "on_each_pair's_order": {"agree": 1, "disagree": 0}, "mean_difference": 0.205, "mean_absolute_difference_as_percent_of_the_mean_size": 10.9, "mean_absolute_difference_in_changes_between_members_as_percent_of_their_mean_size": 15.8}, "HSE06 against r²SCAN+rVV10": {"on_each_member's_sign": {"agree": 2, "disagree": 0}, "on_each_pair's_order": {"agree": 1, "disagree": 0}, "mean_difference": 0.275, "mean_absolute_difference_as_percent_of_the_mean_size": 14.7, "mean_absolute_difference_in_changes_between_members_as_percent_of_their_mean_size": 5.3}}}, {"quantity": "the rise of the vacuum level over the slab's inside, in eV", "methods_and_checks": [{"for": ["F"], "about": "r²SCAN+rVV10, on the lowest structures that a search on learned potentials and DFT's relaxations found. A mean or a change counts from the starting surface. RPBE, rev-vdW-DF2 and HSE06 are single points on the r²SCAN+rVV10 structures and lattice, and of those only rev-vdW-DF2 has dispersion. The cell keeps the untreated lattice, so a modified layer can be strained. Energies have no zero-point, thermal or spin–orbit terms, and none is a barrier. These values haven't been checked against measurements. The starting surface is a rearranged form, which a search with nothing added found below the surface as it was first made."}, {"for": ["Cl"], "about": "r²SCAN+rVV10, on the lowest structures that a search on learned potentials and DFT's relaxations found. A mean or a change counts from the starting surface. RPBE, rev-vdW-DF2 and HSE06 are single points on the r²SCAN+rVV10 structures and lattice, and of those only rev-vdW-DF2 has dispersion. The cell keeps the untreated lattice, so a modified layer can be strained. Energies have no zero-point, thermal or spin–orbit terms, and none is a barrier. These values haven't been checked against measurements. The starting surface is a rearranged form, which a search with nothing added found below the surface as it was first made. A rebuilt layer's shift of levels depends on the structure that its search ended in, which all the methods share. In 76 such layers a second search moved it by a mean 22% (0.24 eV) in r²SCAN+rVV10, and by up to 2 eV, with a change of sign. It moved 78 plain overlayers' shifts by a mean 4%, and seven of those by 0.05 to 0.5 eV."}], "members": [{"member": "F", "r²SCAN+rVV10": 0.59, "RPBE": 0.57, "rev-vdW-DF2": 0.57, "HSE06": 0.6}, {"member": "Cl", "r²SCAN+rVV10": 1.46, "RPBE": 1.44, "rev-vdW-DF2": 1.39, "HSE06": 1.48}], "agreement": {"margin": 0.03, "all methods": {"on_each_member's_sign": {"agree": 2, "disagree": 0}, "on_each_pair's_order": {"agree": 1, "disagree": 0}}, "RPBE against r²SCAN+rVV10": {"on_each_member's_sign": {"agree": 2, "disagree": 0}, "on_each_pair's_order": {"agree": 1, "disagree": 0}, "mean_difference": -0.02, "mean_absolute_difference_as_percent_of_the_mean_size": 2.0, "mean_absolute_difference_in_changes_between_members_as_percent_of_their_mean_size": 0.0}, "rev-vdW-DF2 against r²SCAN+rVV10": {"on_each_member's_sign": {"agree": 2, "disagree": 0}, "on_each_pair's_order": {"agree": 1, "disagree": 0}, "mean_difference": -0.045, "mean_absolute_difference_as_percent_of_the_mean_size": 4.4, "mean_absolute_difference_in_changes_between_members_as_percent_of_their_mean_size": 5.7}, "HSE06 against r²SCAN+rVV10": {"on_each_member's_sign": {"agree": 2, "disagree": 0}, "on_each_pair's_order": {"agree": 1, "disagree": 0}, "mean_difference": 0.015, "mean_absolute_difference_as_percent_of_the_mean_size": 1.5, "mean_absolute_difference_in_changes_between_members_as_percent_of_their_mean_size": 1.1}}}, {"quantity": "the energy to take off SrX₂(g), in eV", "methods_and_checks": ["r²SCAN+rVV10. Each value is one local removal from the lowest structure that a search found, with ligands from within 5 Å. What stays behind was only relaxed, so a value is an upper bound, and can jump by several eV between members with the atom that was within reach and how well its hole heals. All the methods share those structures, so their agreement doesn't make such a jump a trend in etching. None has been checked against a measurement. RPBE, rev-vdW-DF2 and HSE06 are single points on the r²SCAN+rVV10 structures and lattice, and of those only rev-vdW-DF2 has dispersion. The cell keeps the untreated lattice, so a modified layer can be strained. Energies have no zero-point, thermal or spin–orbit terms, and none is a barrier."], "members": [{"member": "F", "note": "Bonds cut: 6 Sr–O and 2 Sr–F. It had 2 of its 2 ligands already.", "r²SCAN+rVV10": 4.72, "RPBE": 2.87, "rev-vdW-DF2": 4.17, "HSE06": 3.77}, {"member": "Cl", "note": "Bonds cut: 4 Sr–O and 1 Sr–Cl. It had 1 of its 2 ligands, and took 1 from other atoms.", "r²SCAN+rVV10": 4.95, "RPBE": 2.73, "rev-vdW-DF2": 4.47, "HSE06": 3.84}], "agreement": {"margin": 0.03, "all methods": {"on_each_member's_sign": {"agree": 2, "disagree": 0}, "on_each_pair's_order": {"agree": 0, "disagree": 1}}, "RPBE against r²SCAN+rVV10": {"on_each_member's_sign": {"agree": 2, "disagree": 0}, "on_each_pair's_order": {"agree": 0, "disagree": 1}, "mean_difference": -2.04, "mean_absolute_difference_as_percent_of_the_mean_size": 42.1, "mean_absolute_difference_in_changes_between_members_as_percent_of_their_mean_size": 160.9}, "rev-vdW-DF2 against r²SCAN+rVV10": {"on_each_member's_sign": {"agree": 2, "disagree": 0}, "on_each_pair's_order": {"agree": 1, "disagree": 0}, "mean_difference": -0.515, "mean_absolute_difference_as_percent_of_the_mean_size": 10.7, "mean_absolute_difference_in_changes_between_members_as_percent_of_their_mean_size": 30.4}, "HSE06 against r²SCAN+rVV10": {"on_each_member's_sign": {"agree": 2, "disagree": 0}, "on_each_pair's_order": {"agree": 1, "disagree": 0}, "mean_difference": -1.03, "mean_absolute_difference_as_percent_of_the_mean_size": 21.3, "mean_absolute_difference_in_changes_between_members_as_percent_of_their_mean_size": 69.6}}}, {"quantity": "the energy to take off H₂O(g), in eV", "methods_and_checks": ["r²SCAN+rVV10. Each value is one local removal from the lowest structure that a search found, with ligands from within 5 Å. What stays behind was only relaxed, so a value is an upper bound, and can jump by several eV between members with the atom that was within reach and how well its hole heals. All the methods share those structures, so their agreement doesn't make such a jump a trend in etching. None has been checked against a measurement. RPBE, rev-vdW-DF2 and HSE06 are single points on the r²SCAN+rVV10 structures and lattice, and of those only rev-vdW-DF2 has dispersion. The cell keeps the untreated lattice, so a modified layer can be strained. Energies have no zero-point, thermal or spin–orbit terms, and none is a barrier."], "members": [{"member": "F", "note": "Bonds cut: 2 Sr–O. It had 2 of its 2 ligands already.", "r²SCAN+rVV10": 1.15, "RPBE": 0.57, "rev-vdW-DF2": 1.01, "HSE06": 0.85}, {"member": "Cl", "note": "Bonds cut: 2 Sr–O. It had 2 of its 2 ligands already.", "r²SCAN+rVV10": 0.87, "RPBE": 0.31, "rev-vdW-DF2": 0.74, "HSE06": 0.57}], "agreement": {"margin": 0.03, "all methods": {"on_each_member's_sign": {"agree": 2, "disagree": 0}, "on_each_pair's_order": {"agree": 1, "disagree": 0}}, "RPBE against r²SCAN+rVV10": {"on_each_member's_sign": {"agree": 2, "disagree": 0}, "on_each_pair's_order": {"agree": 1, "disagree": 0}, "mean_difference": -0.57, "mean_absolute_difference_as_percent_of_the_mean_size": 56.4, "mean_absolute_difference_in_changes_between_members_as_percent_of_their_mean_size": 7.1}, "rev-vdW-DF2 against r²SCAN+rVV10": {"on_each_member's_sign": {"agree": 2, "disagree": 0}, "on_each_pair's_order": {"agree": 1, "disagree": 0}, "mean_difference": -0.135, "mean_absolute_difference_as_percent_of_the_mean_size": 13.4, "mean_absolute_difference_in_changes_between_members_as_percent_of_their_mean_size": 3.6}, "HSE06 against r²SCAN+rVV10": {"on_each_member's_sign": {"agree": 2, "disagree": 0}, "on_each_pair's_order": {"agree": 1, "disagree": 0}, "mean_difference": -0.3, "mean_absolute_difference_as_percent_of_the_mean_size": 29.7, "mean_absolute_difference_in_changes_between_members_as_percent_of_their_mean_size": 0.0}}}]}